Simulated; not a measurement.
{"material": "P-4m2 InGaP₂(100) [zincblende (110)] on C2 BaTi₂O₅(10-1)", "family": "junctions of semiconductors and insulators", "design": {"substrate": "BaTi2O5", "film": "InGaP2", "fit": 1}, "method": "One abrupt interface between two stoichiometric slabs in vacuum, at 0 K, with the film strained to the substrate. Indices are on the axes of each space group's standard setting. Each crystal was relaxed beforehand in r²SCAN+rVV10 in VASP. The learned potential PET-MAD ranked its faces and endings, and with D3 chose the arrangement, and but for magnetic metals and some other magnets set the film's thinning and inner displacements and each slab's far face, which DFT holds as they are. r²SCAN+rVV10 in our DFT code (PAW, 480 eV, dipole correction) relaxed up to 6 Å on each side of the interface, and the same atoms of each slab alone, for up to three pairs of endings. The values are those of the pair with the highest work of separation less the cost of its two cuts, which is the potential's less what the bare slabs gain in DFT. Band edges are those of the unstrained bulk crystals in HSE06, plus any spin–orbit shift from r²SCAN in VASP, lined up by the atoms' potentials in each slab's middle, and followed to the interface along any field there.", "check_against_measurements": {"summary": "The valence offsets were compared with published measurements on 103 pairs, whatever face was measured, and the conduction offsets on 40, many of them derived from measured gaps. They were 0.91 and 0.93 eV off (root mean square). Half of the valence offsets were within 0.38 eV, but 19 missed by over 1 eV, and the worst by 3.9 eV. Sorted afterwards, those with a face that is said to be made neutral by a partly filled plane, or with a warning of a field, did no better than predicting no change, and those with a gap of over 6 eV were about 1.2 eV off. The work and the dipole are unchecked. About a fifth of the library was added after this comparison: most of its magnets, ordered alloys and semimetals, every crystal of over 24 atoms, and those with Pr, Nd or a noble gas.", "properties": {"valence offset": {"bar": "missed, with a mean error in a change of 0.92 eV, against a bar of 0.35 and 1.76 for predicting no change", "least_change_taken_as_resolved": "0.95 eV"}, "conduction offset": {"bar": "missed, with a mean error in a change of 0.70 eV, against a bar of 0.35 and 1.42 for predicting no change", "least_change_taken_as_resolved": "0.95 eV"}}}, "known_limit": "Our DFT code often warns that a k-mesh, which is shifted off Γ, lacks the crystal's symmetry. For 107 bulk crystals with that warning, the HSE06 gaps were within 0.1 eV of VASP's. Its effect on the slabs is untested.", "warnings": ["Under this face, InGaP₂'s ordered cell has planes with unlike shares of In and Ga, where a random alloy's are alike. So its bare levels and the values belong to this ordering and ending, and needn't be the alloy's.", "InGaP₂ is a small ordered cell, which stands for a crystal whose mixed atoms are usually disordered. Its gap and band edges may differ from a random one's by a few tenths of an eV.", "Nothing tests how far the two crystals would react in time, or whether this interface could be grown. Other faces, endings or oxygen contents can give very different values."], "caution": "Some of these results are doubtful; see the notes after them.", "substrate": {"formula": "BaTi2O5", "space_group": "C2", "lattice_lengths_A": [16.893, 3.917, 9.405], "face": "(10-1)", "cells_in_the_ending": 1, "outer_planes_before_relaxing": "O, BaTi₂O₄ at 1.4 Å, BaTiO₃ at 2.7 Å, TiO₂ at 3.1 Å (the cut goes through a plane of BaTi₂O₅, and leaves it partly filled, with O)", "on_the_relaxed_bare_face": "each element's outermost atom lies at a depth of 0.0 Å for O, 1.2 Å for Ti and 1.5 Å for Ba", "hse06_gap_eV": 3.57, "r2scan_rvv10_gap_without_spin_orbit_coupling_eV": 2.47, "spin_orbit_coupling_included": true, "bare_ionisation_energy_eV": 7.46, "bare_electron_affinity_eV": 3.89}, "film": {"formula": "InGaP2", "space_group": "P-4m2", "lattice_lengths_A": [3.985, 3.985, 5.709], "face": "(100)", "cells_in_the_ending": 1, "outer_planes_before_relaxing": "InP, GaP at 2.0 Å", "on_the_relaxed_bare_face": "each element's outermost atom lies at a depth of 0.0 Å for P, 0.6 Å for In and 2.1 Å for Ga", "note": "The lattice lengths are the unstrained crystal's, and the bare levels the strained film's.", "hse06_gap_eV": 1.78, "r2scan_rvv10_gap_without_spin_orbit_coupling_eV": 1.39, "spin_orbit_coupling_included": true, "bare_ionisation_energy_eV": 5.43, "bare_electron_affinity_eV": 3.65}, "fit": "3 cells of InGaP₂(100) on 1 of BaTi₂O₅(10-1), with [010] along [010], in 68.1 Å² and 192 atoms; the film is strained by +1.5% and −1.7% in the plane and −0.1% along its normal", "values": {"valence_offset_eV": 2.43, "conduction_offset_eV": 0.64, "work_of_separation_J_per_m2": 1.03, "shortest_distance_across_A": 2.16, "interface_dipole_eV": 0.41, "alignment": "staggered (type II), with the lower conduction edge in BaTi₂O₅ and the higher valence edge in InGaP₂"}, "standard_errors": {"work_of_separation_J_per_m2": 0.01, "valence_offset_eV": 0.02, "conduction_offset_eV": 0.02, "interface_dipole_eV": 0.14, "shortest_distance_across_A": 0.11}, "definitions": {"valence_offset_eV": "The film's valence edge less the substrate's.", "conduction_offset_eV": "The film's conduction edge less the substrate's.", "work_of_separation_J_per_m2": "The energy to part the interface into two relaxed slabs, with the film still strained.", "shortest_distance_across_A": "The shortest distance between an atom of the substrate and one of the film.", "interface_dipole_eV": "How far joining raises the film's levels against the substrate's, from where a common vacuum level puts them.", "standard_errors": "Rough allowances for tied endings, a field in a slab, charge in r²SCAN's bands or a semimetal's gap on the k-mesh. They aren't statistical, and leave out the method's own error."}, "search": ["the learned potential PET-MAD, with D3's dispersion, relaxed 96 placings of 6 pairs of endings, and has a work of separation of 1.06 J/m² for this one", "BaTi₂O₅ ends, before relaxing and in one cell of its face, in O, BaTi₂O₄ at 1.4 Å, BaTiO₃ at 2.7 Å, TiO₂ at 3.1 Å (the cut goes through a plane of BaTi₂O₅, and leaves it partly filled, with O)", "InGaP₂ ends, before relaxing and in one cell of its face, in InP, GaP at 2.0 Å", "InGaP₂'s indices are on its ordered cell's axes, and its (100) is the (110) face of its parent zincblende"], "other_endings": ["in the same DFT with InGaP₂ ending in GaP, InP at 2.0 Å, which ranks 0.01 J/m² behind: valence offset +2.40 eV, conduction offset +0.61 eV, dipole +0.69 eV and work of separation 1.02 J/m², with a bare ionisation energy of 5.75 eV for InGaP₂ and Ga–O nearest across (its joined cell's furthest atom, of Ga, moved 0.61 Å)", "in the same DFT with BaTi₂O₅ ending in BaTiO₃, BaTiO₃ at 1.4 Å, TiO₂ at 1.7 Å, BaTi₂O₅ at 3.0 Å (the cut goes through a plane of BaTi₂O₅, and leaves it partly filled, with BaTiO₃) and InGaP₂ ending in GaP, InP at 2.0 Å, which ranks 0.18 J/m² behind: valence offset +0.95 eV, conduction offset −0.84 eV, dipole +0.89 eV and work of separation 0.99 J/m², with a bare ionisation energy of 5.82 eV for BaTi₂O₅, a bare ionisation energy of 5.75 eV for InGaP₂ and Ga–O nearest across (its joined cell's furthest atom, of Ga, moved 0.63 Å)", "another pair of endings ties with the first, in this ranking or in the potential's alone, so its values could have come first"], "bonding": "shortest distance across 2.16 Å (In–O, the film's atom first); contacts within 1.17 times their covalent radii and 0.7 Å of both atoms' shortest: In–O 2.9 per nm² at 2.16–2.31 Å, P–Ti 2.9 per nm² at 2.63–2.96 Å, P–Ba 2.9 per nm² at 3.41–3.42 Å", "structure": {"cell_A": [[3.917, 0.0, 0.0], [0.0, 17.377, 0.0], [0.0, 0.0, 60.48]], "symbols": "O O Ti O Ti O O Ba O Ti O Ba O O Ti O Ba O O Ti O Ti O O O O Ti O Ti O O Ba O Ti O Ba O O Ti O Ba O O Ti O Ti O O O O Ti O Ti O O Ba O Ti O Ba O O Ti O Ba O O Ti O Ti O O O O Ti O Ti O O Ba O Ti O Ba O O Ti O Ba O O Ti O Ti O O O O Ti O Ti O O Ba O Ti O Ba O O Ti O Ba O O Ti O Ti O O Ga P In P Ga P In P Ga P In P Ga P In P Ga P In P Ga P In P Ga P In P Ga P In P Ga P In P Ga P In P Ga P In P Ga P In P Ga P In P Ga P In P Ga P In P Ga P In P Ga P In P Ga P In P", "substrate_atoms": 120, "positions_from_the_learned_potential_A": [[0.07, 0.15, 7.03], [2.09, 15.56, 7.85], [3.82, 15.98, 8.21], [2.0, 10.41, 7.96], [0.03, 1.39, 8.28], [1.99, 1.86, 8.31], [1.99, 7.49, 8.51], [2.0, 12.82, 8.52], [3.87, 0.0, 9.48], [2.0, 9.16, 9.12], [0.03, 3.14, 9.46], [0.02, 6.36, 9.68], [0.1, 14.67, 9.59], [0.04, 9.17, 9.75], [1.98, 3.02, 9.96], [0.05, 11.98, 9.97], [1.94, 16.49, 11.13], [2.01, 4.58, 11.0], [2.0, 10.14, 11.12], [0.07, 10.52, 11.09], [1.97, 1.85, 11.21], [3.85, 13.43, 11.29], [2.05, 13.6, 11.24], [1.99, 7.33, 11.39], [0.03, 11.92, 12.51], [0.07, 5.65, 12.6], [1.85, 5.73, 12.59], [0.01, 0.03, 12.69], [2.01, 8.62, 12.67], [0.04, 9.12, 12.68], [0.07, 14.71, 12.77], [3.91, 2.75, 12.87], [1.99, 7.28, 13.88], [0.03, 16.19, 13.91], [1.99, 10.22, 14.04], [1.97, 13.22, 14.16], [2.0, 4.53, 14.16], [1.99, 16.22, 14.28], [0.03, 10.26, 14.4], [1.99, 1.78, 14.44], [0.0, 6.37, 15.49], [0.05, 11.76, 15.53], [0.04, 17.34, 15.62], [2.0, 0.44, 15.63], [0.02, 9.05, 15.64], [1.87, 3.34, 15.68], [0.06, 3.39, 15.71], [0.03, 14.57, 15.76], [1.99, 1.68, 17.0], [2.02, 12.86, 17.05], [3.83, 12.91, 17.09], [1.98, 7.2, 17.13], [0.05, 15.81, 17.14], [2.0, 16.29, 17.15], [2.01, 4.49, 17.24], [1.96, 9.88, 17.28], [0.03, 14.46, 18.33], [1.99, 5.99, 18.36], [0.03, 0.02, 18.49], [0.01, 3.02, 18.61], [0.04, 11.71, 18.61], [0.03, 6.02, 18.73], [1.99, 0.05, 18.86], [0.03, 8.96, 18.89], [1.96, 13.55, 19.94], [2.01, 1.56, 19.98], [2.0, 7.14, 20.07], [0.05, 7.61, 20.09], [1.98, 16.22, 20.1], [3.83, 10.51, 20.13], [2.02, 10.56, 20.17], [1.99, 4.37, 20.22], [0.03, 8.85, 21.46], [0.06, 2.66, 21.51], [1.87, 2.71, 21.54], [0.02, 14.38, 21.58], [2.0, 5.61, 21.59], [0.04, 6.09, 21.6], [0.05, 11.66, 21.7], [0.0, 17.05, 21.73], [1.99, 4.26, 22.78], [0.03, 13.17, 22.82], [1.99, 7.2, 22.95], [1.97, 10.2, 23.06], [2.0, 1.51, 23.06], [1.99, 13.2, 23.18], [0.03, 7.23, 23.31], [1.99, 16.14, 23.34], [0.01, 3.31, 24.33], [0.05, 8.72, 24.45], [0.04, 14.3, 24.55], [2.01, 14.8, 24.54], [0.02, 6.02, 24.53], [1.86, 0.32, 24.63], [0.07, 0.4, 24.65], [0.03, 11.51, 24.71], [1.99, 16.08, 25.84], [2.02, 9.83, 25.98], [3.81, 9.95, 25.94], [1.98, 4.19, 25.98], [0.06, 12.83, 26.1], [2.0, 13.27, 26.12], [2.01, 1.45, 26.26], [1.97, 6.86, 26.09], [0.03, 11.42, 27.26], [2.0, 3.06, 27.25], [0.04, 14.22, 27.49], [0.02, 17.1, 27.49], [0.05, 8.7, 27.52], [0.04, 2.95, 27.74], [2.0, 14.24, 28.02], [0.01, 5.94, 27.76], [1.96, 10.47, 28.78], [1.99, 15.86, 28.64], [1.99, 4.2, 28.91], [0.09, 4.56, 29.09], [2.0, 13.02, 29.34], [3.9, 7.39, 28.88], [2.0, 7.6, 29.14], [0.08, 5.97, 30.25], [0.02, 16.48, 52.74], [1.98, 0.17, 53.45], [1.98, 1.62, 51.33], [0.02, 14.79, 51.14], [0.02, 16.14, 49.18], [1.98, 0.1, 49.25], [1.97, 1.63, 47.22], [0.02, 14.8, 47.23], [0.02, 16.11, 45.24], [1.97, 0.07, 45.24], [1.97, 1.63, 43.25], [0.02, 14.8, 43.25], [0.02, 16.11, 41.26], [1.97, 0.07, 41.26], [1.97, 1.63, 39.27], [0.02, 14.8, 39.27], [0.02, 16.11, 37.28], [1.97, 0.07, 37.28], [1.98, 1.69, 35.39], [0.02, 14.74, 35.38], [0.03, 16.03, 33.42], [1.99, 17.37, 33.55], [1.97, 1.67, 31.79], [0.04, 15.27, 31.28], [0.02, 10.69, 52.74], [1.98, 11.75, 53.45], [1.98, 13.21, 51.33], [0.02, 8.99, 51.14], [0.02, 10.34, 49.18], [1.98, 11.69, 49.25], [1.97, 13.21, 47.22], [0.02, 9.01, 47.23], [0.02, 10.32, 45.24], [1.97, 11.65, 45.24], [1.97, 13.21, 43.25], [0.02, 9.01, 43.25], [0.02, 10.32, 41.26], [1.97, 11.65, 41.26], [1.97, 13.21, 39.27], [0.02, 9.01, 39.27], [0.02, 10.32, 37.28], [1.97, 11.65, 37.28], [1.98, 13.15, 35.23], [0.02, 9.05, 35.24], [0.02, 10.42, 33.22], [1.98, 11.77, 33.1], [1.99, 13.74, 31.36], [3.92, 9.11, 31.26], [0.02, 4.9, 52.74], [1.98, 5.96, 53.45], [1.98, 7.41, 51.33], [0.02, 3.2, 51.14], [0.02, 4.55, 49.18], [1.98, 5.9, 49.25], [1.97, 7.42, 47.22], [0.02, 3.22, 47.23], [0.02, 4.53, 45.24], [1.97, 5.86, 45.24], [1.97, 7.42, 43.25], [0.02, 3.22, 43.25], [0.02, 4.53, 41.26], [1.97, 5.86, 41.26], [1.97, 7.42, 39.27], [0.02, 3.22, 39.27], [0.02, 4.53, 37.28], [1.97, 5.86, 37.28], [1.98, 7.43, 35.25], [0.02, 3.26, 35.3], [0.02, 4.49, 33.24], [1.98, 5.81, 33.25], [1.95, 7.51, 31.42], [0.02, 3.07, 31.29]], "relaxed_positions_A": [[0.07, 0.15, 7.03], [2.09, 15.56, 7.85], [3.82, 15.98, 8.21], [2.0, 10.41, 7.96], [0.03, 1.39, 8.28], [1.99, 1.86, 8.31], [1.99, 7.49, 8.51], [2.0, 12.82, 8.52], [3.87, 0.0, 9.48], [2.0, 9.16, 9.12], [0.03, 3.14, 9.46], [0.02, 6.36, 9.68], [0.1, 14.67, 9.59], [0.04, 9.17, 9.75], [1.98, 3.02, 9.96], [0.05, 11.98, 9.97], [1.94, 16.49, 11.13], [2.01, 4.58, 11.0], [2.0, 10.14, 11.12], [0.07, 10.52, 11.09], [1.97, 1.85, 11.21], [3.85, 13.43, 11.29], [2.05, 13.6, 11.24], [1.99, 7.33, 11.39], [0.03, 11.92, 12.51], [0.07, 5.65, 12.6], [1.85, 5.73, 12.59], [0.01, 0.03, 12.69], [2.01, 8.62, 12.67], [0.04, 9.12, 12.68], [0.07, 14.71, 12.77], [3.91, 2.75, 12.87], [1.99, 7.28, 13.88], [0.03, 16.19, 13.91], [1.99, 10.22, 14.04], [1.97, 13.22, 14.16], [2.0, 4.53, 14.16], [1.99, 16.22, 14.28], [0.03, 10.26, 14.4], [1.99, 1.78, 14.44], [0.0, 6.37, 15.49], [0.05, 11.76, 15.53], [0.04, 17.34, 15.62], [2.0, 0.44, 15.63], [0.02, 9.05, 15.64], [1.87, 3.34, 15.68], [0.06, 3.39, 15.71], [0.03, 14.57, 15.76], [1.99, 1.68, 17.0], [2.02, 12.86, 17.05], [3.83, 12.91, 17.09], [1.98, 7.2, 17.13], [0.05, 15.81, 17.14], [2.0, 16.29, 17.15], [2.01, 4.49, 17.24], [1.96, 9.88, 17.28], [0.03, 14.46, 18.33], [1.99, 5.99, 18.36], [0.03, 0.02, 18.49], [0.01, 3.02, 18.61], [0.04, 11.71, 18.61], [0.03, 6.02, 18.73], [1.99, 0.05, 18.86], [0.03, 8.96, 18.89], [1.96, 13.55, 19.94], [2.01, 1.56, 19.98], [2.0, 7.14, 20.07], [0.05, 7.61, 20.09], [1.98, 16.22, 20.1], [3.83, 10.51, 20.13], [2.02, 10.56, 20.17], [1.99, 4.37, 20.22], [0.03, 8.85, 21.46], [0.06, 2.66, 21.51], [1.87, 2.71, 21.54], [0.02, 14.38, 21.58], [2.0, 5.61, 21.59], [0.04, 6.09, 21.6], [0.05, 11.66, 21.7], [0.0, 17.05, 21.73], [1.99, 4.26, 22.78], [0.03, 13.17, 22.82], [1.99, 7.2, 22.95], [1.97, 10.2, 23.06], [2.0, 1.51, 23.06], [1.99, 13.2, 23.18], [0.03, 7.23, 23.31], [1.99, 16.14, 23.34], [0.01, 3.31, 24.36], [0.05, 8.72, 24.43], [0.04, 14.3, 24.54], [2.01, 14.79, 24.54], [0.02, 6.01, 24.53], [1.87, 0.31, 24.63], [0.07, 0.4, 24.65], [0.03, 11.52, 24.7], [1.99, 16.08, 25.84], [2.02, 9.82, 25.97], [3.82, 9.93, 25.95], [1.98, 4.17, 26.0], [0.05, 12.82, 26.1], [2.0, 13.27, 26.11], [2.01, 1.45, 26.27], [1.96, 6.86, 26.11], [0.03, 11.41, 27.26], [2.0, 3.04, 27.28], [0.03, 14.22, 27.48], [0.02, 17.1, 27.51], [0.05, 8.69, 27.51], [0.04, 2.94, 27.77], [1.99, 14.23, 28.03], [0.0, 5.93, 27.76], [1.96, 10.46, 28.79], [1.99, 15.86, 28.64], [1.99, 4.19, 28.93], [0.11, 4.54, 29.12], [1.99, 13.02, 29.35], [3.89, 7.37, 28.89], [2.0, 7.59, 29.13], [0.09, 5.98, 30.26], [0.02, 16.5, 52.77], [1.98, 0.19, 53.48], [1.99, 1.64, 51.36], [0.03, 14.81, 51.17], [0.02, 16.16, 49.21], [1.98, 0.12, 49.28], [1.98, 1.65, 47.26], [0.02, 14.82, 47.26], [0.02, 16.13, 45.27], [1.98, 0.09, 45.27], [1.98, 1.65, 43.28], [0.02, 14.82, 43.28], [0.02, 16.13, 41.29], [1.98, 0.09, 41.29], [1.98, 1.65, 39.3], [0.02, 14.82, 39.3], [0.02, 16.13, 37.31], [1.98, 0.09, 37.31], [1.98, 1.71, 35.4], [0.02, 14.75, 35.4], [0.02, 16.04, 33.44], [1.98, 17.37, 33.56], [1.96, 1.66, 31.8], [0.02, 15.26, 31.3], [0.02, 10.71, 52.77], [1.98, 11.77, 53.48], [1.99, 13.23, 51.36], [0.03, 9.01, 51.17], [0.02, 10.37, 49.21], [1.98, 11.71, 49.28], [1.98, 13.23, 47.26], [0.02, 9.03, 47.26], [0.02, 10.34, 45.27], [1.98, 11.67, 45.27], [1.98, 13.23, 43.28], [0.02, 9.03, 43.28], [0.02, 10.34, 41.29], [1.98, 11.67, 41.29], [1.98, 13.23, 39.3], [0.02, 9.03, 39.3], [0.02, 10.34, 37.31], [1.98, 11.67, 37.31], [1.98, 13.17, 35.26], [0.02, 9.06, 35.26], [0.02, 10.43, 33.25], [1.98, 11.78, 33.13], [1.98, 13.75, 31.39], [3.92, 9.14, 31.26], [0.02, 4.92, 52.77], [1.98, 5.98, 53.48], [1.99, 7.43, 51.36], [0.03, 3.22, 51.17], [0.02, 4.57, 49.21], [1.98, 5.92, 49.28], [1.98, 7.44, 47.26], [0.02, 3.24, 47.26], [0.02, 4.55, 45.27], [1.98, 5.88, 45.27], [1.98, 7.44, 43.28], [0.02, 3.24, 43.28], [0.02, 4.55, 41.29], [1.98, 5.88, 41.29], [1.98, 7.44, 39.3], [0.02, 3.24, 39.3], [0.02, 4.55, 37.31], [1.98, 5.88, 37.31], [1.98, 7.44, 35.28], [0.02, 3.27, 35.32], [0.02, 4.5, 33.27], [1.98, 5.83, 33.26], [1.95, 7.54, 31.44], [0.0, 3.08, 31.3]], "largest_force_eV_per_A": 0.057}, "notes_on_the_results": {"warnings": ["BaTi₂O₅'s bare levels, and so the dipole, are those of its partly filled plane, and may be far from a real surface's. So may the line-up, where the crystals hardly bond."]}, "run_times": ["structure search with the learned potential PET-MAD and D3 (192 atoms): 1,061 s on 16 vCPUs (AMD EPYC).", "r²SCAN+rVV10 potentials and edges of a bulk crystal in our DFT code, 2 runs (4 to 24 atoms): 5 to 16 s each on 16 vCPUs (AMD EPYC).", "HSE06 band edges of a bulk crystal in our DFT code (24 atoms): 11 s on 60 vCPUs (AMD EPYC).", "HSE06 band edges of a bulk crystal in our DFT code (4 atoms): 8 s on 16 vCPUs (AMD EPYC).", "r²SCAN+rVV10 relaxation of a slab in our DFT code, 7 runs (72 to 192 atoms): 85 to 2,715 s each on 16 vCPUs (Intel Xeon).", "r²SCAN+rVV10 single point of a slab in our DFT code, 7 runs (72 to 192 atoms): 40 to 663 s each on 16 vCPUs (AMD EPYC, Intel Xeon)."]}